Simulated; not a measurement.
{"material": "amorphous As₁₇Si₅Se₇₈", "family": "chalcogenide glasses", "design": {"Ge": 0, "As": 17, "Sb": 0, "Si": 5, "Ga": 0, "chalcogens": {"Se": 100}}, "nominal_atomic_percent": {"As": 17, "Si": 5, "Se": 78.0}, "method": "One small cell of this glass, which a learned potential quenched from the melt. r²SCAN-D3 in the DFT code relaxed the atoms without spin, in a cell whose volume the potential had set, and HSE06 was run on the result. A gap lies between a cell's highest filled and lowest empty levels at Γ. The gap without tail states leaves about four orbitals per hundred atoms out of each band. The formation energy is from the elements' crystals, with no correction. The quench is many orders of magnitude faster than any real melt's, and the glass has no hydrogen or pores, so a deposited film may be denser or lighter. This composition may crystallise or unmix when it is really melted. In tests r²SCAN-D3 lowered the potential's resting cells by 20 to 75 meV/atom, so the potential's structures are approximate.", "check_against_measurements": "None of these values has been checked against measurements.", "atoms_in_the_cell": {"As": 14, "Se": 64, "Si": 4}, "shows_crystalline_order": false, "formation_energy_ev_per_atom": -0.028, "r2scan_gap_ev": 0.55, "r2scan_gap_without_tail_states_ev": 1.555, "hse06_gap_ev": 0.926, "hse06_gap_without_tail_states_ev": 2.133, "relaxation": {"converged": true, "steps": 28, "energy_change_ev": -2.948, "largest_force_left_ev_per_angstrom": 0.047}, "structure_from_the_learned_potential": {"cubic_cell_side_angstrom": 13.681, "positions_angstrom": {"As": [[2.793, 11.103, 0.952], [5.13, 4.182, 3.489], [11.332, 1.626, 6.682], [9.89, 12.635, 11.602], [0.202, 6.683, 6.022], [6.877, 7.531, 8.386], [12.293, 12.673, 3.67], [9.677, 1.249, 3.666], [2.323, 13.161, 10.186], [2.739, 4.83, 8.048], [5.253, 0.974, 8.798], [8.272, 5.771, 3.197], [8.265, 9.586, 10.954], [1.182, 8.279, 10.939]], "Se": [[8.37, 2.068, 10.759], [1.332, 3.786, 12.923], [9.26, 0.486, 7.227], [3.304, 9.325, 2.515], [1.985, 9.994, 4.368], [4.582, 9.835, 6.879], [3.105, 1.691, 9.616], [5.817, 7.534, 1.399], [5.292, 5.831, 5.289], [6.426, 5.781, 13.612], [11.504, 3.784, 12.758], [4.466, 13.265, 3.365], [3.078, 10.293, 8.649], [2.176, 7.077, 7.36], [13.268, 6.807, 12.009], [3.794, 10.101, 12.658], [11.207, 3.156, 8.543], [12.287, 9.675, 5.426], [4.799, 12.428, 1.187], [2.764, 8.0, 12.744], [9.567, 4.121, 0.333], [13.183, 0.486, 11.947], [11.879, 9.848, 10.425], [5.964, 11.748, 6.908], [7.905, 5.625, 9.452], [3.129, 3.025, 4.211], [8.691, 6.126, 13.088], [0.565, 12.574, 7.126], [11.225, 7.812, 11.437], [7.615, 5.949, 5.527], [5.88, 3.019, 7.648], [4.412, 2.279, 0.697], [1.679, 0.031, 12.482], [6.587, 2.481, 4.408], [3.163, 4.305, 0.596], [13.181, 3.915, 0.711], [11.396, 0.578, 2.09], [4.465, 13.55, 6.764], [9.142, 8.411, 8.032], [8.661, 0.744, 12.671], [8.123, 11.858, 10.151], [10.643, 6.027, 3.67], [6.294, 3.016, 11.38], [10.413, 3.112, 5.024], [7.684, 10.18, 13.244], [8.719, 10.059, 6.392], [13.619, 7.507, 2.485], [7.747, 8.068, 2.669], [6.091, 8.803, 10.337], [11.313, 7.487, 1.982], [4.177, 5.645, 9.84], [9.71, 11.244, 13.621], [0.988, 10.287, 7.524], [7.724, 1.969, 2.414], [0.056, 13.446, 9.394], [0.145, 10.335, 11.634], [13.004, 11.108, 1.96], [0.873, 4.318, 9.52], [12.207, 6.688, 7.786], [1.283, 0.736, 1.941], [0.714, 0.123, 4.166], [8.891, 13.125, 5.154], [0.175, 4.247, 5.857], [10.064, 9.461, 4.537]], "Si": [[6.017, 4.338, 9.517], [13.59, 9.553, 3.51], [12.937, 4.527, 7.932], [3.372, 1.453, 2.57]]}}, "structure_relaxed_by_dft": {"cubic_cell_side_angstrom": 13.681, "positions_angstrom": {"As": [[2.868, 11.106, 0.981], [5.499, 4.119, 3.646], [11.214, 1.615, 7.291], [9.812, 12.73, 11.051], [0.308, 5.427, 5.384], [7.074, 7.596, 8.27], [12.293, 12.525, 4.013], [9.801, 1.382, 4.142], [1.848, 13.337, 10.503], [2.644, 4.756, 7.99], [4.648, 0.908, 8.643], [8.513, 5.893, 2.817], [8.187, 9.632, 11.15], [0.978, 8.331, 11.242]], "Se": [[8.473, 2.595, 10.6], [1.637, 4.52, 12.711], [8.945, 0.94, 7.722], [3.445, 9.335, 2.55], [2.014, 9.952, 4.326], [4.722, 9.933, 6.776], [2.572, 1.778, 9.505], [6.045, 7.228, 1.161], [5.599, 5.944, 5.224], [6.441, 5.536, 13.01], [11.668, 2.979, 13.134], [4.22, 13.5, 3.276], [3.436, 10.088, 8.709], [2.176, 6.569, 6.409], [13.037, 6.789, 12.226], [3.859, 10.02, 12.721], [11.497, 3.066, 9.186], [12.55, 9.213, 5.374], [4.735, 12.657, 1.127], [2.812, 7.917, 12.815], [9.79, 4.487, 0.186], [12.542, 0.296, 12.665], [12.065, 9.887, 10.617], [5.719, 12.077, 6.478], [7.872, 5.314, 8.669], [3.269, 3.395, 4.215], [8.583, 5.916, 12.351], [0.492, 12.301, 7.545], [11.108, 8.161, 11.906], [7.949, 6.268, 5.157], [5.294, 2.905, 7.4], [4.06, 2.323, 0.682], [1.175, 0.259, 12.742], [6.721, 2.362, 4.756], [3.301, 4.578, 0.628], [13.535, 3.811, 0.558], [11.191, 0.397, 2.505], [3.881, 13.504, 6.6], [9.406, 8.272, 8.343], [8.819, 0.927, 12.218], [8.039, 11.667, 9.825], [10.837, 5.994, 3.476], [6.121, 2.935, 10.947], [10.614, 3.189, 5.45], [7.413, 10.722, 13.166], [9.479, 10.189, 6.949], [0.086, 7.682, 2.023], [8.147, 8.017, 1.689], [6.221, 8.511, 10.369], [11.445, 7.536, 1.739], [4.26, 5.864, 9.483], [9.604, 11.592, 13.217], [1.192, 10.104, 7.948], [7.985, 1.942, 2.777], [13.308, 13.121, 9.597], [0.134, 10.409, 12.092], [12.8, 11.176, 2.083], [0.848, 5.19, 9.574], [12.066, 5.942, 6.827], [0.787, 1.462, 2.597], [0.598, 0.099, 4.556], [9.198, 13.326, 5.744], [0.513, 3.213, 6.47], [10.216, 9.434, 4.871]], "Si": [[5.887, 4.309, 9.115], [13.65, 9.509, 3.389], [13.037, 4.334, 8.1], [3.08, 1.719, 2.665]]}}, "run_times": ["a learned potential's quench at 0.5 K/ps in LAMMPS, 4 melts to a run, 4 runs (400 atoms): 7,830 to 7,928 s each on 4 vCPUs (AMD EPYC).", "a learned potential's quench of 6 small cells in LAMMPS (81 atoms): 336 s on 4 vCPUs (AMD EPYC).", "r²SCAN-D3 relaxation, 6 runs (81 to 82 atoms): 315 to 538 s each on 16 vCPUs (AMD EPYC).", "r²SCAN-D3 single point, 6 runs (81 to 82 atoms): 12 to 19 s each on 16 vCPUs (AMD EPYC).", "HSE06 single point, 6 runs (81 to 82 atoms): 38 to 55 s each on 16 vCPUs (AMD EPYC, Intel Xeon)."]}